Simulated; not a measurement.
{"formula": "ScHf2Ni3", "space_group": "P4/mmm", "property": "orbital make-up of the electronic states", "method": {"name": "r²SCAN, with Löwdin's projections of the states", "program": "our DFT code", "known_error": "In our tests on 61 crystals, our DFT code and VASP agreed within 0.05 eV on a centre and 1 point on a share nine times in ten, but another choice of orbitals often changes a share by 10 to 60% of itself, and typically moves a centre by 0.1 eV, or by 0.3 for an early metal's d and 0.7 for a metal's p."}, "notes": ["Our DFT code projects the states on free atoms' orbitals, made orthogonal by Löwdin's method, and our own script averages over energy, so counts and shares are approximate.", "A shell's centre is the mean energy of the middle 80% of its filled states, over all its element's atoms, and its marks are the means around their 10% and 90% points. Its count includes its share of the bonds, so a formally empty shell has one too.", "Energies are from the Fermi level, and states are counted down to −12 eV, or −17 for Sc 3d and Hf 5d. A shell may have gaps between its marks, so its centre is a mean and needn't be a level. Weight in a distant band can pull a mark far out, and the centre too.", "Densities of states are of both spins, and are converged to about 5%, except beside narrow peaks and in dips. Those at the Fermi level are averaged over about 0.1 eV, so beside a steep edge they take in its tail.", "The rest of the states lies in shells that aren't named, such as most elements' outer s, or in no orbital, as between the atoms. Most metals' empty p shells aren't projected on, so their neighbours' counts and shares take in part of that weight.", "The d shell of Sc is wide enough to take in part of the neighbours' states, so its weight in the filled states and at the Fermi level can be too high.", "These states are calculated without spin–orbit coupling, which would split Hf 5d."], "structure": {"cell": {"a": 3.168, "c": 9.524}, "sites": [["Sc", "1a", 0, 0, 0], ["Hf", "2g", 0, 0, 0.3328], ["Ni", "1d", 0.5, 0.5, 0.5], ["Ni", "2h", 0.5, 0.5, 0.1858]], "relaxed_in": "r²SCAN", "starting_structure": "a guess, made by putting other elements into a known structure and scaling its cell"}, "values": {"filled_shells": {"Sc 3d": {"electrons_per_atom": 1.9, "centre_eV": -2.06, "lower_mark_eV": -4.0, "upper_mark_eV": -0.3}, "Hf 5d": {"electrons_per_atom": 3.2, "centre_eV": -2.87, "lower_mark_eV": -4.6, "upper_mark_eV": -0.6}, "Ni 3d": {"electrons_per_atom": 8.8, "centre_eV": -2.32, "lower_mark_eV": -3.4, "upper_mark_eV": -1.2}}, "states_at_the_fermi_level_per_eV_per_atom": 0.66, "mean_states_per_eV_per_atom_in_ranges_from_the_fermi_level": {"−1.5 to 0 eV": 0.67, "−0.3 to 0 eV": 0.7, "0 to 0.3 eV": 0.8, "0 to 1.5 eV": 0.89}, "shares_at_the_fermi_level_percent": {"Ni 3d": 32, "Hf 5d": 32, "Sc 3d": 16, "the rest": 20}, "states_at_the_fermi_level_per_eV_per_atom_of_its_element": {"Sc 3d": 0.62, "Hf 5d": 0.62, "Ni 3d": 0.42}}, "ground_state": {"method": "r²SCAN", "program": "our DFT code", "energy_above_hull_meV_per_atom": 62, "magnetic_order": "none"}, "notes_on_the_results": {"notes": ["Within 1.5 eV of the Fermi level the density of states, per eV and atom and averaged over about 0.1 eV, is highest (1.61) at +0.90 eV. It stays above half of that from +0.12 to +1.03 eV. Within 1.5 eV of the Fermi level it is lowest (0.21) at +1.20 eV."]}, "run_times": {"this_property": ["Our DFT code, r²SCAN single point with density of states (6 atoms, 484 k-points, 3,087-point k-mesh for the density of states): 39 s on 4 vCPUs (AMD EPYC)."]}}